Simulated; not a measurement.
{"series": "The ideal strength of baddeleyite crystals in shear on (0 1 1) along [1 0 0]", "what_changes": "the crystal", "about": "These values are gathered from the members' own records, and the series may have further members that aren't given here. A pair of members is compared in the methods that have both. The methods disagree on it if two put it in opposite orders, each by more than any stated margin, and it's otherwise too close to tell if one is within that margin. Signs are counted likewise. A percentage is null where the mean size is within the margin. Agreement between methods doesn't show that they're right.", "quantities": [{"quantity": "the peak stress, in GPa", "methods_and_checks": ["The ideal strength is the first peak of the true stress against the engineering strain, along a path that keeps the cell's periodicity and the symmetry that the load leaves. It is an upper bound for a crystal with no defects, and real ones usually fail far below it. Each functional followed its own path in VASP 6.6.1 (a patched build), but any value of HSE06's is an estimate from a single point. On the cases calculated so far, the main method missed its check against published measurements, most of them taken from abstracts or at second hand: a crystal's lowest limit in shear differed from the stress at an indenter's first pop-in by 38% (1.9 GPa) at the median of 22 crystals, and was the higher in 12, and the order was right in 83% of the pairs whose measurements differ by over 30%."], "members": [{"member": "baddeleyite ZrO2", "note": "The functionals peak at very different strains, so they may not fail in the same way.", "r2SCAN": 11.6, "PBEsol": 12.4, "RPBE": 5.75, "HSE06": 11.6}, {"member": "baddeleyite HfO2", "note": "The functionals peak at very different strains, so they may not fail in the same way.", "r2SCAN": 11.3, "PBEsol": 12.8, "RPBE": 6.4, "HSE06": 9.85}], "agreement": {"margin": 0.2, "all methods": {"on_each_member's_sign": {"agree": 2, "disagree": 0}, "on_each_pair's_order": {"agree": 0, "disagree": 1}}, "PBEsol against r2SCAN": {"on_each_member's_sign": {"agree": 2, "disagree": 0}, "on_each_pair's_order": {"agree": 0, "disagree": 1}, "mean_difference": 1.15, "mean_absolute_difference_as_percent_of_the_mean_size": 10.0, "mean_absolute_difference_in_changes_between_members_as_percent_of_their_mean_size": 233.3}, "RPBE against r2SCAN": {"on_each_member's_sign": {"agree": 2, "disagree": 0}, "on_each_pair's_order": {"agree": 0, "disagree": 1}, "mean_difference": -5.38, "mean_absolute_difference_as_percent_of_the_mean_size": 46.9, "mean_absolute_difference_in_changes_between_members_as_percent_of_their_mean_size": 316.7}, "HSE06 against r2SCAN": {"on_each_member's_sign": {"agree": 2, "disagree": 0}, "on_each_pair's_order": {"agree": 1, "disagree": 0}, "mean_difference": -0.725, "mean_absolute_difference_as_percent_of_the_mean_size": 6.3, "mean_absolute_difference_in_changes_between_members_as_percent_of_their_mean_size": 483.3}}}, {"quantity": "the strain at the peak, in per cent", "methods_and_checks": ["The ideal strength is the first peak of the true stress against the engineering strain, along a path that keeps the cell's periodicity and the symmetry that the load leaves. It is an upper bound for a crystal with no defects, and real ones usually fail far below it. Each functional followed its own path in VASP 6.6.1 (a patched build), but any value of HSE06's is an estimate from a single point. On the cases calculated so far, the main method missed its check against published measurements, most of them taken from abstracts or at second hand: a crystal's lowest limit in shear differed from the stress at an indenter's first pop-in by 38% (1.9 GPa) at the median of 22 crystals, and was the higher in 12, and the order was right in 83% of the pairs whose measurements differ by over 30%."], "members": [{"member": "baddeleyite ZrO2", "note": "The functionals peak at very different strains, so they may not fail in the same way.", "r2SCAN": 14.0, "PBEsol": 15.8, "RPBE": 9.3}, {"member": "baddeleyite HfO2", "note": "The functionals peak at very different strains, so they may not fail in the same way.", "r2SCAN": 11.8, "PBEsol": 14.0, "RPBE": 8.8}], "agreement": {"margin": 2.0, "all methods": {"on_each_member's_sign": {"agree": 2, "disagree": 0}, "on_each_pair's_order": {"agree": 0, "disagree": 0, "too_close_to_tell": 1}}, "PBEsol against r2SCAN": {"on_each_member's_sign": {"agree": 2, "disagree": 0}, "on_each_pair's_order": {"agree": 0, "disagree": 0, "too_close_to_tell": 1}, "mean_difference": 2.0, "mean_absolute_difference_as_percent_of_the_mean_size": 15.5, "mean_absolute_difference_in_changes_between_members_as_percent_of_their_mean_size": 18.2}, "RPBE against r2SCAN": {"on_each_member's_sign": {"agree": 2, "disagree": 0}, "on_each_pair's_order": {"agree": 0, "disagree": 0, "too_close_to_tell": 1}, "mean_difference": -3.85, "mean_absolute_difference_as_percent_of_the_mean_size": 29.8, "mean_absolute_difference_in_changes_between_members_as_percent_of_their_mean_size": 77.3}}}]}